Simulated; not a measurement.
{"series": "Adsorption of the hydrides of Si, P, S and Cl on β-Si₃N₄(0001) with 6.0 F and 6.0 NH per nm²", "what_changes": "the element", "about": "These values are gathered from the members' own records, and the series may have further members that aren't given here. A pair of members is compared in the methods that have both. The methods disagree on it if two put it in opposite orders, each by more than any stated margin, and it's otherwise too close to tell if one is within that margin. Signs are counted likewise. A percentage is null where the mean size is within the margin. Agreement between methods doesn't show that they're right.", "quantities": [{"quantity": "adsorption energy, in eV", "methods_and_checks": ["Plane-wave PAW DFT, with one adsorbate in a periodic slab's cell. A learned potential proposed the poses, r²SCAN+rVV10 relaxed the best, and the other functionals took its lowest structure, which they relaxed again on metals and left as it was elsewhere, so another form may be lower in them. Each value is for the lowest structure found in which the adsorbate stays whole, counted from the clean slab and the free adsorbate, and is negative for binding. A member that reacted in every start, or in effect in its lowest structure, is missing. Reactions weren't searched for and no barrier was calculated, so a member with no remark on a lower product may be only metastable too. Members can also differ in their cell, as each one's coverage shows, and unlike surfaces in their slab's thickness and in how fully they're ended."], "members": [{"member": "SiH4", "note": "0.7 per nm²; no bond to the surface; its class is unchecked against measurements", "r²SCAN+rVV10": -0.26, "rev-vdW-DF2": -0.23, "RPBE-D3": -0.25, "HSE06-D3": -0.31, "ωB97M-V": -0.29}, {"member": "PH3", "note": "0.7 per nm²; no bond to the surface; its class is unchecked against measurements", "r²SCAN+rVV10": -0.31, "rev-vdW-DF2": -0.28, "RPBE-D3": -0.27, "HSE06-D3": -0.36, "ωB97M-V": -0.32}, {"member": "H2S", "note": "0.7 per nm²; no bond to the surface; its class is unchecked against measurements", "r²SCAN+rVV10": -0.3, "rev-vdW-DF2": -0.27, "RPBE-D3": -0.28, "HSE06-D3": -0.33, "ωB97M-V": -0.31}, {"member": "HCl", "note": "0.7 per nm²; hydrogen-bonded; its class is unchecked against measurements", "r²SCAN+rVV10": -0.26, "rev-vdW-DF2": -0.22, "RPBE-D3": -0.23, "HSE06-D3": -0.28, "ωB97M-V": -0.25}], "agreement": {"margin": 0.05, "all methods": {"on_each_member's_sign": {"agree": 4, "disagree": 0}, "on_each_pair's_order": {"agree": 0, "disagree": 0, "too_close_to_tell": 6}}, "rev-vdW-DF2 against r²SCAN+rVV10": {"on_each_member's_sign": {"agree": 4, "disagree": 0}, "on_each_pair's_order": {"agree": 0, "disagree": 0, "too_close_to_tell": 6}, "mean_difference": 0.0325, "mean_absolute_difference_as_percent_of_the_mean_size": 11.5, "mean_absolute_difference_in_changes_between_members_as_percent_of_their_mean_size": null}, "RPBE-D3 against r²SCAN+rVV10": {"on_each_member's_sign": {"agree": 4, "disagree": 0}, "on_each_pair's_order": {"agree": 0, "disagree": 0, "too_close_to_tell": 6}, "mean_difference": 0.025, "mean_absolute_difference_as_percent_of_the_mean_size": 8.8, "mean_absolute_difference_in_changes_between_members_as_percent_of_their_mean_size": null}, "HSE06-D3 against r²SCAN+rVV10": {"on_each_member's_sign": {"agree": 4, "disagree": 0}, "on_each_pair's_order": {"agree": 0, "disagree": 0, "too_close_to_tell": 6}, "mean_difference": -0.0375, "mean_absolute_difference_as_percent_of_the_mean_size": 13.3, "mean_absolute_difference_in_changes_between_members_as_percent_of_their_mean_size": null}, "ωB97M-V against r²SCAN+rVV10": {"on_each_member's_sign": {"agree": 4, "disagree": 0}, "on_each_pair's_order": {"agree": 0, "disagree": 0, "too_close_to_tell": 6}, "mean_difference": -0.01, "mean_absolute_difference_as_percent_of_the_mean_size": 5.3, "mean_absolute_difference_in_changes_between_members_as_percent_of_their_mean_size": null}}}]}